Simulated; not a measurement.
{"material": "P4₂/mnm MoO₂(100) on Fddd RuAl₂(101)", "family": "metals on semiconductors and insulators", "design": {"substrate": "RuAl2", "film": "MoO2 P4_2/mnm", "fit": 1}, "method": "One abrupt interface between two stoichiometric slabs in vacuum, at 0 K, with the film strained to the substrate. Indices are on the axes of each space group's standard setting. Each crystal was relaxed beforehand in r²SCAN+rVV10 in VASP. The learned potential PET-MAD ranked its faces and endings, and with D3 chose the arrangement, and but for magnetic metals and some other magnets set the film's thinning and inner displacements and each slab's far face, which DFT holds as they are. r²SCAN+rVV10 in our DFT code (PAW, 480 eV, dipole correction) relaxed up to 6 Å on each side of the interface, and the same atoms of each slab alone, for up to three pairs of endings. The values are those of the pair with the highest work of separation less the cost of its two cuts, which is the potential's less what the bare slabs gain in DFT. Band edges are those of the unstrained bulk crystals in HSE06, plus any spin–orbit shift from r²SCAN in VASP, lined up by the atoms' potentials in each slab's middle, and followed to the interface along any field there.", "check_against_measurements": {"summary": "The barriers were compared with published measurements on 249 pairs, whatever face was measured and with a pair's two barriers related by its measured gap, and were 0.45 eV off for electrons and 0.53 for holes (root mean square), with the largest misses on wide gaps. Their differences between two substrates under one metal beat predicting none, though for electrons only narrowly without the gaps of over 5 eV, but those between two metals on one substrate didn't: they were 0.44 eV off against 0.38, though 70% of those measured at 0.2 eV or more had the right sign. The works were compared with those of 62 pairs, mostly from liquid drops on ceramics or glass and then raised by 28% (the median by which the solid metals' calculated surface energies exceed their liquids' measured surface tensions), and were 0.76 J/m² too high on average, most of all on nitrides, SiC and diamond, and their differences were worse than predicting none (1.04 against 0.54 J/m²). The dipole is unchecked. Where two metals' barriers were calculated to differ by 0.65 eV or more, the measured difference was typically a third of that, so a ranking of metals is the calculation's, and may not hold in real contacts. The 25 electron barriers that were calculated at 0.6 eV or less, with 1.5 eV or more for holes, were 0.5 eV too low on average. About a fifth of the library was added after this comparison: most of its magnets, ordered alloys and semimetals, every crystal of over 24 atoms, and those with Pr, Nd or a noble gas. Eleven electron barriers with those metals, seven of them Cr's, were then 0.77 eV off, or 0.43 without Cr on BN, which was 2.2 eV too low. Three more were stopped unfinished.", "properties": {"electron barrier": {"bar": "missed, with an error in a change of substrate of 0.63 eV, against a bar of 0.40 and 1.31 for predicting no change", "least_change_taken_as_resolved": "0.65 eV"}, "hole barrier": {"bar": "missed, with an error in a change of substrate of 0.80 eV, against a bar of 0.40 and 1.71 for predicting no change", "least_change_taken_as_resolved": "0.8 eV"}}, "failed": {"a barrier's change between two metals on one substrate": "an error of 0.44 eV, against a bar of 0.40 and 0.38 for predicting no change", "work of separation": "an error in a change of 1.04 J/m², against a bar of 0.45 and 0.54 for predicting no change"}}, "known_limit": "Against measurements of liquid metals on crystals with a gap, this method's works of separation did worse than predicting no change. They are those of ideal, clean faces, and can be many times the measured ones, above all on diamond, SiC and nitrides.", "warnings": ["MoO₂ is taken to have no magnetic order, and so has no spin here, whether or not r²SCAN would give it a moment.", "Nothing tests how far the two crystals would react in time, or whether this interface could be grown. Other faces, endings or oxygen contents can give very different values."], "caution": "Some of these results are doubtful; see the notes after them.", "substrate": {"formula": "RuAl2", "space_group": "Fddd", "lattice_lengths_A": [4.699, 7.963, 8.772], "face": "(101)", "cells_in_the_ending": 1, "outer_planes_before_relaxing": "Ru₂Al₄, Ru₂Al₄ at 2.1 Å", "on_the_relaxed_bare_face": "each element's outermost atom lies at a depth of 0.0 Å for Al and 0.3 Å for Ru", "hse06_gap_eV": 0.59, "r2scan_rvv10_gap_without_spin_orbit_coupling_eV": 0.18, "spin_orbit_coupling_included": true, "bare_ionisation_energy_eV": 4.58, "bare_electron_affinity_eV": 3.98}, "film": {"formula": "MoO2", "space_group": "P4_2/mnm", "lattice_lengths_A": [4.912, 4.912, 2.706], "face": "(100)", "cells_in_the_ending": 1, "outer_planes_before_relaxing": "O, Mo at 1.1 Å, O at 2.1 Å, O at 2.5 Å", "on_the_relaxed_bare_face": "each element's outermost atom lies at a depth of 0.0 Å for O and 1.4 Å for Mo", "note": "The lattice lengths are the unstrained crystal's, and the bare levels the strained film's.", "bare_work_function_eV": 6.35}, "fit": "3 cells of MoO₂(100) on 1 of RuAl₂(101), with [010] along [10-1], in 39.6 Å² and 111 atoms; the film is strained by +1.3% and −1.9% in the plane and −0.3% along its normal", "values": {"electron_barrier_eV": 0.73, "hole_barrier_eV": -0.14, "work_of_separation_J_per_m2": 2.17, "shortest_distance_across_A": 1.82, "interface_dipole_eV": 1.64}, "standard_errors": {"electron_barrier_eV": 0.14, "hole_barrier_eV": 0.14, "interface_dipole_eV": 0.14}, "definitions": {"electron_barrier_eV": "The substrate's conduction edge less the Fermi level.", "hole_barrier_eV": "The Fermi level less the substrate's valence edge.", "work_of_separation_J_per_m2": "The energy to part the interface into two relaxed slabs, with the film still strained.", "shortest_distance_across_A": "The shortest distance between an atom of the substrate and one of the film.", "interface_dipole_eV": "How far joining raises the film's levels against the substrate's, from where a common vacuum level puts them.", "standard_errors": "Rough allowances for tied endings, a field in a slab, charge in r²SCAN's bands or a semimetal's gap on the k-mesh. They aren't statistical, and leave out the method's own error."}, "search": ["the learned potential PET-MAD, with D3's dispersion, relaxed 32 placings, and has a work of separation of 1.99 J/m² for this one", "RuAl₂ ends, before relaxing and in one cell of its face, in Ru₂Al₄, Ru₂Al₄ at 2.1 Å", "MoO₂ ends, before relaxing and in one cell of its face, in O, Mo at 1.1 Å, O at 2.1 Å, O at 2.5 Å"], "other_endings": [], "bonding": "shortest distance across 1.82 Å (O–Al, the film's atom first); contacts within 1.17 times their covalent radii and 0.7 Å of both atoms' shortest: O–Al 10.1 per nm² at 1.82–1.89 Å, O–Ru 5.0 per nm² at 2.08–2.27 Å, Mo–Ru 2.5 per nm² at 2.68 Å", "structure": {"cell_A": [[4.976, 0.0, 0.0], [0.0, 7.963, 0.0], [0.0, 0.0, 48.0]], "symbols": "Ru Ru Al Al Al Al Ru Ru Al Al Al Al Ru Ru Al Al Al Al Ru Ru Al Al Al Al Ru Ru Al Al Al Al Ru Ru Al Al Al Al Ru Ru Al Al Al Al Ru Ru Al Al Al Al Ru Ru Al Al Al Al Ru Ru Al Al Al Al Ru Ru Al Al Al Al O Mo O O Mo O O Mo O O Mo O O Mo O O Mo O O Mo O O Mo O O Mo O O Mo O O Mo O O Mo O O Mo O O Mo O O Mo O", "substrate_atoms": 66, "positions_from_the_learned_potential_A": [[3.59, 5.94, 7.22], [1.1, 4.01, 7.21], [3.57, 3.38, 6.88], [1.08, 6.58, 6.88], [3.67, 0.45, 7.01], [1.19, 1.53, 7.01], [2.51, 1.97, 9.16], [0.03, 0.02, 9.15], [2.47, 7.29, 9.06], [4.96, 2.66, 9.06], [2.56, 4.58, 9.12], [0.07, 5.37, 9.12], [1.41, 5.97, 11.21], [3.9, 3.98, 11.21], [1.4, 3.33, 11.17], [3.89, 6.62, 11.17], [1.45, 0.63, 11.17], [3.93, 1.36, 11.17], [0.3, 1.99, 13.25], [2.79, 0.0, 13.25], [0.3, 7.33, 13.25], [2.79, 2.62, 13.25], [0.3, 4.61, 13.25], [2.79, 5.34, 13.25], [4.17, 5.97, 15.32], [1.68, 3.98, 15.32], [4.17, 3.35, 15.32], [1.68, 6.6, 15.32], [4.17, 0.63, 15.32], [1.68, 1.36, 15.32], [3.06, 1.99, 17.4], [0.57, 0.0, 17.4], [3.06, 7.33, 17.4], [0.57, 2.62, 17.4], [3.06, 4.61, 17.4], [0.57, 5.34, 17.4], [1.95, 5.97, 19.47], [4.44, 3.98, 19.47], [1.95, 3.35, 19.47], [4.44, 6.6, 19.47], [1.95, 0.63, 19.47], [4.44, 1.36, 19.47], [0.84, 1.99, 21.54], [3.33, 0.0, 21.54], [0.84, 7.33, 21.54], [3.33, 2.62, 21.54], [0.84, 4.61, 21.54], [3.33, 5.34, 21.54], [4.72, 5.98, 23.58], [2.21, 3.98, 23.6], [4.71, 3.34, 23.62], [2.23, 6.62, 23.59], [4.69, 0.63, 23.62], [2.2, 1.37, 23.62], [3.56, 1.98, 25.65], [1.11, 0.0, 25.68], [3.59, 7.35, 25.68], [1.14, 2.64, 25.74], [3.59, 4.62, 25.64], [1.13, 5.33, 25.62], [2.65, 6.01, 27.59], [4.91, 3.93, 27.64], [2.55, 3.49, 28.04], [0.08, 6.51, 27.63], [2.46, 0.5, 27.89], [4.9, 1.35, 27.65], [4.57, 6.44, 41.12], [4.72, 5.11, 39.76], [0.91, 6.44, 38.88], [3.32, 5.11, 38.54], [2.27, 6.44, 37.35], [1.18, 5.11, 36.32], [3.67, 6.44, 36.05], [4.74, 5.11, 34.93], [0.86, 6.44, 33.88], [3.35, 5.11, 33.55], [2.23, 6.44, 32.49], [1.07, 5.11, 31.49], [3.59, 6.42, 31.02], [4.78, 5.1, 30.06], [1.1, 6.43, 29.16], [4.57, 1.13, 41.12], [4.72, 7.77, 39.76], [0.91, 1.13, 38.88], [3.32, 7.76, 38.54], [2.27, 1.13, 37.35], [1.18, 7.76, 36.32], [3.67, 1.13, 36.05], [4.74, 7.77, 34.93], [0.87, 1.13, 33.89], [3.35, 7.76, 33.56], [2.24, 1.11, 32.5], [1.09, 7.78, 31.44], [3.58, 1.14, 31.05], [4.73, 7.77, 30.03], [1.2, 1.13, 29.03], [4.57, 3.78, 41.12], [4.72, 2.46, 39.76], [0.91, 3.79, 38.88], [3.32, 2.46, 38.54], [2.27, 3.78, 37.35], [1.18, 2.45, 36.32], [3.67, 3.78, 36.05], [4.74, 2.46, 34.93], [0.87, 3.79, 33.89], [3.35, 2.46, 33.56], [2.24, 3.79, 32.51], [1.1, 2.44, 31.51], [3.6, 3.77, 31.03], [4.8, 2.45, 30.09], [1.24, 3.73, 29.28]], "relaxed_positions_A": [[3.59, 5.94, 7.22], [1.1, 4.01, 7.21], [3.57, 3.38, 6.88], [1.08, 6.58, 6.88], [3.67, 0.45, 7.01], [1.19, 1.53, 7.01], [2.51, 1.97, 9.16], [0.03, 0.02, 9.15], [2.47, 7.29, 9.06], [4.96, 2.66, 9.06], [2.56, 4.58, 9.12], [0.07, 5.37, 9.12], [1.41, 5.97, 11.21], [3.9, 3.98, 11.21], [1.4, 3.33, 11.17], [3.89, 6.62, 11.17], [1.45, 0.63, 11.17], [3.93, 1.36, 11.17], [0.3, 1.99, 13.25], [2.79, 0.0, 13.25], [0.3, 7.33, 13.25], [2.79, 2.62, 13.25], [0.3, 4.61, 13.25], [2.79, 5.34, 13.25], [4.17, 5.97, 15.32], [1.68, 3.98, 15.32], [4.17, 3.35, 15.32], [1.68, 6.6, 15.32], [4.17, 0.63, 15.32], [1.68, 1.36, 15.32], [3.06, 1.99, 17.4], [0.57, 0.0, 17.4], [3.06, 7.33, 17.4], [0.57, 2.62, 17.4], [3.06, 4.61, 17.4], [0.57, 5.34, 17.4], [1.95, 5.97, 19.47], [4.44, 3.98, 19.47], [1.95, 3.35, 19.47], [4.44, 6.6, 19.47], [1.95, 0.63, 19.47], [4.44, 1.36, 19.47], [0.84, 1.99, 21.54], [3.33, 0.0, 21.54], [0.84, 7.33, 21.54], [3.33, 2.62, 21.54], [0.84, 4.61, 21.54], [3.33, 5.34, 21.54], [4.71, 5.97, 23.59], [2.21, 3.98, 23.61], [4.71, 3.33, 23.62], [2.22, 6.61, 23.59], [4.69, 0.62, 23.62], [2.2, 1.37, 23.62], [3.56, 1.96, 25.7], [1.11, -0.02, 25.68], [3.6, 7.31, 25.67], [1.13, 2.63, 25.75], [3.58, 4.6, 25.64], [1.12, 5.33, 25.63], [2.64, 5.99, 27.6], [4.89, 3.92, 27.68], [2.51, 3.48, 27.99], [0.07, 6.52, 27.68], [2.47, 0.52, 27.8], [4.93, 1.34, 27.69], [4.63, 6.47, 41.17], [4.78, 5.14, 39.81], [0.97, 6.47, 38.93], [3.38, 5.14, 38.6], [2.33, 6.47, 37.4], [1.24, 5.14, 36.37], [3.74, 6.47, 36.1], [4.8, 5.14, 34.98], [0.92, 6.47, 33.92], [3.41, 5.15, 33.62], [2.3, 6.46, 32.54], [1.13, 5.14, 31.53], [3.66, 6.47, 31.08], [4.81, 5.1, 30.09], [1.1, 6.46, 29.2], [4.63, 1.16, 41.17], [4.78, 7.8, 39.81], [0.97, 1.16, 38.93], [3.38, 7.79, 38.6], [2.33, 1.16, 37.4], [1.24, 7.79, 36.37], [3.74, 1.16, 36.1], [4.8, 7.8, 34.98], [0.92, 1.16, 33.93], [3.41, 7.79, 33.61], [2.31, 1.15, 32.57], [1.17, 7.82, 31.49], [3.64, 1.16, 31.12], [4.81, 7.82, 30.13], [1.28, 1.17, 29.01], [4.63, 3.82, 41.17], [4.78, 2.49, 39.81], [0.97, 3.82, 38.93], [3.38, 2.49, 38.6], [2.33, 3.81, 37.4], [1.24, 2.49, 36.37], [3.74, 3.81, 36.1], [4.8, 2.49, 34.98], [0.92, 3.81, 33.93], [3.39, 2.49, 33.63], [2.3, 3.83, 32.55], [1.16, 2.47, 31.54], [3.65, 3.78, 31.12], [4.85, 2.47, 30.17], [1.23, 3.78, 29.29]], "largest_force_eV_per_A": 0.061}, "notes_on_the_results": {"warnings": ["The slab of RuAl₂ carries a field, by which its levels are put 0.16 eV lower at the interface than in its middle. The values are less sure for that.", "Alone, the slab of RuAl₂ has states deep in its gap, as a face that isn't fully reconstructed does. Its bare levels, the dipole and the work may therefore be far from a real surface's, and so may the line-up where the crystals hardly bond.", "A negative barrier's size isn't reliable, since the edges were corrected after the charge had settled, and the k-mesh misses the band's extremum. It means that there is little or no barrier, and that the other is about the gap."]}, "run_times": ["structure search with the learned potential PET-MAD and D3 (111 atoms): 200 s on 16 vCPUs (AMD EPYC).", "r²SCAN+rVV10 potentials and edges of a bulk crystal in our DFT code (6 atoms): 6 s on 16 vCPUs (AMD EPYC).", "HSE06 band edges of a bulk crystal in our DFT code (6 atoms): 12 s on 16 vCPUs (Intel Xeon).", "r²SCAN+rVV10 relaxation of a slab in our DFT code, 3 runs (45 to 111 atoms): 59 to 212 s each on 16 vCPUs (AMD EPYC, Intel Xeon).", "r²SCAN+rVV10 single point of a slab in our DFT code, 3 runs (45 to 111 atoms): 49 to 303 s each on 16 vCPUs (AMD EPYC, Intel Xeon)."]}